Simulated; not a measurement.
{"formula": "Lu2MnO2Se2", "space_group": "P-4m2", "property": "Bader charges", "method": {"name": "r²SCAN, with Bader's analysis of the density", "program": "our DFT code", "known_error": "In our tests on over 100 crystals, our DFT code's and VASP's mean charges of an element differed by 0.01 e in the median, and by about 0.3 e at most, in perchlorates, where our DFT code's match a calculation with all the electrons."}, "notes": ["A Bader charge is not an oxidation state: in a salt it's usually smaller, and in an alloy it also counts how the atoms share the space.", "Our own script averages the atoms' charges, and gives any maximum of the density on a bond between two like atoms of a non-metal or metalloid to those atoms.", "The remaining notes are on the crystal's structure and ground state.", "r²SCAN can choose the wrong magnetic order, or give one to a crystal that really has none."], "caution": "The crystal's structure or ground state is in some doubt; see the notes after the results.", "values": {"mean_charges_e": {"Lu": 2.13, "Mn": 1.08, "O": -1.4, "Se": -1.27}, "mean_basin_volumes_Å3": {"Lu": 13.0, "Mn": 14.5, "O": 11.9, "Se": 31.6}}, "structure": {"cell": {"a": 3.784, "c": 8.905}, "sites": [["Lu", "2g", 0, 0.5, 0.3773], ["Mn", "1a", 0, 0, 0], ["O", "1c", 0.5, 0.5, 0.5], ["O", "1d", 0, 0, 0.5], ["Se", "2g", 0, 0.5, 0.8141]], "relaxed_in": "r²SCAN", "starting_structure": "a guess, made by putting other elements into another crystal's structure, and relaxing or resizing it with learned potentials"}, "ground_state": {"method": "r²SCAN", "program": "our DFT code", "energy_above_hull_meV_per_atom": 41, "magnetic_order": "antiferromagnetic"}, "notes_on_the_results": {"notes": ["The remaining notes are on the crystal's structure and ground state.", "Without a U, the gap in r²SCAN of a compound with moments on an open d shell can be several times too narrow."]}, "run_times": {"this_property": ["Our DFT code, r²SCAN single point with Bader charges (14 atoms, 147 k-points, spin-polarised): 71 s on 4 vCPUs (Intel Xeon)."]}}